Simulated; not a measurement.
{"film": "amorphous In–Ga–Zn oxide (In:Ga:Zn = 1:3:2)", "defect": "one added Cl", "series": "Added Cl atoms in amorphous In–Ga–Zn oxide (In:Ga:Zn = 1:3:2), from site to site", "method": "Plane-wave PAW DFT in our DFT code, at the one k-point (¼, ¼, ¼) and at the film's own fixed lattice. r²SCAN found the structures, with the middle of a smooth cutoff at 330 eV in the searches and then at 540 eV. HSE06, DD-PBE0 and HISS are single points at those structures, at 510 eV. DD-PBE0 has 1/ε∞ = 0.294 of exact exchange, by the film's calculated ε∞, and HISS is a double range-separated hybrid. An even number of electrons was relaxed without spin, and then tested for a lower magnetic state in r²SCAN, but not in the hybrids. \"HSE06, relaxed\" is no single point, but has each structure converged again in HSE06. At each charge DFT relaxed starting structures about the site. Where a first round of those gave a form of the wanted sort, with an even number of electrons, a learned potential proposed more. The lowest form of that sort was taken, which needn't be the lowest in the cell. Where hops were searched, it then settled, step by step, into any lower minimum that it reaches with its charge kept, either over less than 0.2 eV or, if that minimum is no hop away, by a way no higher than its lowest hop. The film wasn't annealed about it. Only the ion Cl⁻ was searched, between the film's atoms or in the place of an O that it pushes out. The first starts lay within about 3.5 Å of the chosen O, and were followed wherever they relaxed to. A hop moves the defect by over 1.5 Å, or changes which anions are bonded to each other. It keeps its charge all the way, and in r²SCAN has a barrier back of at least 0.15 eV. Ways on which the charge leaves for a band weren't aimed at, and don't count. A move of under 2.5 Å counts only if the ion both loses a metal and gains one. Changing places with an O was hardly searched. A hop may only cross the void that it's in, and leaving that can take several times as much, so the lowest doesn't show how mobile it is. A hop's barrier is r²SCAN's highest saddle over the start, with no zero-point energy or correction for images. Where it has several, those within 0.1 eV of that one were tested too, and some lower ones, as where its prefactor is large. Its rate adds the waiting time over any of them that lengthens the wait by a quarter or more in some method. An untested one may still be the slowest. A rate is along that one way, and counts no time in any minimum but the start. A hop's end may fall further. A single hop may be undone, so these aren't the activation energies of diffusion. Climbing-image nudged elastic bands (NEBs) ran towards the likeliest neighbouring minima. A saddle was sought at each hump, and any that converged was relaxed down both sides, until saddles, or NEBs with no hump, joined the two ends, or a few rounds had run. The lowest hops found are given, with each sort of end in turn. Rates are from harmonic transition-state theory with quantum modes and no thermal expansion, times Skodje and Truhlar's tunnelling factor for a parabolic barrier. A prefactor is one saddle's rate divided by exp(−barrier/kT), so it includes the zero-point energy, which the barrier leaves out. Every method's rate has r²SCAN's prefactor, in which any other mode within 15 cm⁻¹ of zero counts as 15. The modes are the whole cell's, at the lower cutoff. Structures and charges are r²SCAN's. A way that was still unjoined after a few rounds of NEBs was dropped, unless those put it under every joined hop, in which case more were run. In, Ga and Zn count as bonded to O, F or N within 2.65, 2.35 and 2.5 Å, and to Cl within 0.35 more. Two anions are bonded within 2.1 Å, or 2.3 with Cl. A metal's count of O leaves out an added O₂. Its bond to O is broken or made if it passes that length by 0.15 Å on both sides.", "film's_making": "The film is modelled by 8 cubic, periodic and stoichiometric cells of 168 atoms, with no surface and no hydrogen of their own. A learned potential cooled each from a melt, at 10 K/ps from 1,900 to 700 K, at no pressure. r²SCAN relaxed the cells to zero pressure, though a cube keeps a shear stress of about 1 GPa, and aged them: it put a vacancy (neutral, and +2) or a proton at each O, or a hydride beside each metal atom, relaxed, undid that and relaxed again, and kept any form that was over 0.04 eV lower with no O–O or metal–metal bond. A wider search can still find lower ones. A sputtered or ALD film isn't made so, and its structure may differ.", "known_errors": "At 14 sites of seven such defects in two compositions, r²SCAN's search was repeated with about twice the starts and paths. Two, of F and Cl in an O's place, found lower starts and hadn't ended. Of the others' 14 lowest barriers, eight stayed within 0.05 eV, and six fell, by 3 to 23%, so a lower hop is often missed. Converged again in cells four times as large, in r²SCAN at the lower cutoff, 13 barriers moved by 0.06 eV (root mean square; 4% of their mean), and one of them by about 20%. Another, which moves 26 atoms, didn't converge there. At the same structures, 94 r²SCAN barriers, none of them O₂'s, differed in VASP by 0.05 eV (root mean square; 4% of their mean), and the oxide ion's by 9%. Against the RPA at the same structures, 131 barriers of F, Cl, N₂ and the oxide ion differed by 8% in r²SCAN, 4% in HSE06, 5% in DD-PBE0 and 14% in HISS (root mean squares, over their mean of 1.3 eV). These defects' prefactors weren't tested, and nor was the harmonic approximation.", "lab_check": "We know of no measured barrier or rate that is surely this defect's, so these values are unchecked.", "cell": {"atoms": "In12 Ga36 Zn24 O96", "side_Å": 12.78, "film's_density_g/cm³": 5.48}, "site": "cell 3, site 142, an O that was chosen at random, apart from its cell's others", "charges": [{"charge": "−1", "start": {"it_is": "a chloride ion", "its_anions": [{"atom": "Cl", "its_metals_(and_how_many_O_each_has)": "Zn at 2.52 Å (4 O), Ga at 2.59 Å (4 O), Ga at 2.64 Å (5 O), In at 2.93 Å (6 O)", "Bader_charge_e": -0.69}]}, "search": "21 relaxations at neighbouring places, 41 NEBs and 17 saddles, some of which may be the same", "hops": [{"hop": "Cl moves to another place", "its_move_Å": 2.25, "its_metals": {"kept": "none", "lost": "InGa2Zn", "gained": "In2Ga"}, "saddles_on_the_way": 4, "film's_change": {"furthest_move": "Cl by 2.25 Å", "move_over_0.5_Å": "1 Cl, 13 O and 2 Zn", "bonds_broken": "2 In–O, 3 Ga–O and 3 Zn–O", "bonds_made": "2 Ga–O and 7 Zn–O"}, "saddle": {"its_unstable_mode_moves_most": "Cl", "its_anions": [{"atom": "Cl", "its_metals_(and_how_many_O_each_has)": "In at 2.64 Å (5 O)", "Bader_charge_e": -0.71}], "atoms_within_3.5_Å_of_the_moving_Cl_xyz": "Cl 0.00 0.00 0.00; In -0.53 -2.50 -0.69; O 0.10 0.88 2.69; O 0.01 -1.31 -2.60; O -0.11 -1.92 2.19; O 1.29 1.30 -2.40; O -2.25 0.74 -1.93; Ga 1.64 -0.52 -2.54; O 1.50 -2.77 -0.18; O -1.13 2.96 0.46; In -2.69 1.75 -0.07; Ga -1.22 -0.43 2.97; Ga -0.43 2.52 2.10; In 2.00 -1.97 1.85; In -0.64 1.25 -3.06; O -2.55 -2.10 -0.80", "imaginary_wavenumber_cm⁻¹": 79}, "end": {"it_is": "a chloride ion", "its_anions": [{"atom": "Cl", "its_metals_(and_how_many_O_each_has)": "In at 2.59 Å (5 O), Ga at 2.61 Å (5 O), In at 2.64 Å (5 O)", "Bader_charge_e": -0.66}]}, "end_over_the_start_eV": {"r²SCAN": 1.15, "HSE06": 1.14, "DD-PBE0": 1.13, "HISS": 1.07}, "barrier_eV": {"r²SCAN": 1.33, "HSE06": 1.38, "DD-PBE0": 1.39, "HISS": 1.39, "HSE06, relaxed": 1.39}, "barrier's_range_across_methods": {"eV": 0.06, "percent_of_their_mean": 5}, "zero-point_change_eV": -0.01, "rates": {"100 °C": {"prefactor_THz": 18.0, "log10_of_the_rate_per_second": {"r²SCAN": -4.7, "HSE06": -5.4, "DD-PBE0": -5.5, "HISS": -5.5, "HSE06, relaxed": -5.5}, "range_in_decades": 0.9}, "250 °C": {"prefactor_THz": 20.0, "log10_of_the_rate_per_second": {"r²SCAN": 0.5, "HSE06": 0.0, "DD-PBE0": -0.1, "HISS": -0.1, "HSE06, relaxed": -0.1}, "range_in_decades": 0.6}, "400 °C": {"prefactor_THz": 21.0, "log10_of_the_rate_per_second": {"r²SCAN": 3.4, "HSE06": 3.0, "DD-PBE0": 2.9, "HISS": 2.9, "HSE06, relaxed": 2.9}, "range_in_decades": 0.5}}, "notes": ["At the end, relaxing in HSE06 led to another structure, with a move of 0.6 Å, so that has no value.", "Much of the cell rearranges on the way, so its barrier and prefactor may depend strongly on the cell's size."]}, {"hop": "Cl moves to another place", "its_move_Å": 2.65, "its_metals": {"kept": "Zn", "lost": "InGa2", "gained": "In2"}, "saddles_on_the_way": 1, "at_the_highest": "a rearrangement on the way", "film's_change": {"furthest_move": "Cl by 2.65 Å", "move_over_0.5_Å": "1 Cl, 22 O, 5 Zn, 4 Ga and 2 In", "bonds_broken": "2 In–O, 4 Ga–O and 5 Zn–O", "bonds_made": "2 In–O, 4 Ga–O and 10 Zn–O"}, "saddle": {"its_unstable_mode_moves_most": "O", "its_anions": [{"atom": "Cl", "its_metals_(and_how_many_O_each_has)": "Zn at 2.36 Å (4 O), In at 2.72 Å (5 O), In at 2.91 Å (5 O)", "Bader_charge_e": -0.68}], "moving_O's_metals": "Ga at 1.91 Å (5 O), Zn at 2.00 Å (4 O), Ga at 2.23 Å (5 O), In at 2.35 Å (5 O)", "atoms_within_3.5_Å_of_the_moving_O_xyz": "O 0.00 0.00 0.00; Ga 0.10 -1.70 -0.86; Zn 0.48 1.94 -0.03; Ga 1.88 -0.44 1.12; In -1.96 0.38 -1.25; O 0.29 -0.77 -2.45; O 2.01 1.41 1.00; O 1.76 -2.01 -0.01; O -1.79 -1.88 -0.85; Cl -1.72 2.15 0.80; O -0.35 -2.88 1.49; O -0.63 2.02 -2.51; In 1.49 0.94 -2.84; O 1.96 2.49 -1.43", "imaginary_wavenumber_cm⁻¹": 139}, "end": {"it_is": "a chloride ion", "its_anions": [{"atom": "Cl", "its_metals_(and_how_many_O_each_has)": "Zn at 2.31 Å (4 O), In at 2.52 Å (5 O), In at 2.88 Å (5 O)", "Bader_charge_e": -0.63}]}, "end_over_the_start_eV": {"r²SCAN": 2.17, "HSE06": 2.36, "DD-PBE0": 2.46, "HISS": 2.82, "HSE06, relaxed": 2.38}, "barrier_eV": {"r²SCAN": 2.33, "HSE06": 2.52, "DD-PBE0": 2.61, "HISS": 2.96, "HSE06, relaxed": 2.55}, "barrier's_range_across_methods": {"eV": 0.62, "percent_of_their_mean": 24}, "zero-point_change_eV": -0.09, "rates": {"100 °C": {"prefactor_THz": 27.0, "log10_of_the_rate_per_second": {"r²SCAN": -18.1, "HSE06": -20.6, "DD-PBE0": -21.8, "HISS": -26.5, "HSE06, relaxed": -21.0}, "range_in_decades": 8.4}, "250 °C": {"prefactor_THz": 17.0, "log10_of_the_rate_per_second": {"r²SCAN": -9.3, "HSE06": -11.1, "DD-PBE0": -11.9, "HISS": -15.2, "HSE06, relaxed": -11.3}, "range_in_decades": 6.0}, "400 °C": {"prefactor_THz": 14.0, "log10_of_the_rate_per_second": {"r²SCAN": -4.3, "HSE06": -5.7, "DD-PBE0": -6.4, "HISS": -9.0, "HSE06, relaxed": -6.0}, "range_in_decades": 4.6}}, "notes": ["Much of the cell rearranges on the way, so its barrier and prefactor may depend strongly on the cell's size."]}], "barriers_of_the_other_hops_that_were_found,_in_r²SCAN_at_the_lower_cutoff_eV": [3.01, 3.21]}], "note_on_the_runs": "A run of rough relaxations has up to four, with the time of all and the steps of the longest.", "run_times": ["rough r²SCAN relaxations of a search, in our DFT code, 6 runs (169 atoms): 144 to 1,361 s each on 4 vCPUs (AMD EPYC, AMD EPYC 9755, Intel Xeon).", "rough r²SCAN bands, with their saddles and descents, in our DFT code, 41 runs (169 atoms): 285 to 3,902 s each on 4 vCPUs (AMD EPYC, Intel Xeon).", "r²SCAN saddle search and single point, in our DFT code, 2 runs (169 atoms): 278 to 411 s each on 8 vCPUs (AMD EPYC 9755).", "single points in HSE06, DD-PBE0, HISS, with the search for lower states, in our DFT code, 4 runs (169 atoms): 39 to 57 s each on one H100.", "HSE06 saddle search and single point, in our DFT code, 2 runs (169 atoms): 27 to 29 s each on one H100.", "r²SCAN relaxation and single point, in our DFT code, 2 runs (169 atoms): 262 to 286 s each on 8 vCPUs (AMD EPYC 9755).", "HSE06 relaxation and single point, in our DFT code, 2 runs (169 atoms): 23 to 31 s each on one H100.", "the whole cell's rough r²SCAN force constants, by finite differences, in our DFT code, 3 runs (169 atoms): 174 to 195 s each on one H100."]}